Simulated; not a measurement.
{"material": "Pnma SrH₂(001) on P4₂/mnm MgH₂(110)", "family": "junctions of semiconductors and insulators", "design": {"substrate": "MgH2", "film": "SrH2", "fit": 1}, "method": "One abrupt interface between two stoichiometric slabs in vacuum, at 0 K, with the film strained to the substrate. Indices are on the axes of each space group's standard setting. Each crystal was relaxed beforehand in r²SCAN+rVV10 in VASP. The learned potential PET-MAD ranked its faces and endings, and with D3 chose the arrangement, and but for magnetic metals and some other magnets set the film's thinning and inner displacements and each slab's far face, which DFT holds as they are. r²SCAN+rVV10 in our DFT code (PAW, 480 eV, dipole correction) relaxed up to 6 Å on each side of the interface, and the same atoms of each slab alone, for up to three pairs of endings. The values are those of the pair with the highest work of separation less the cost of its two cuts, which is the potential's less what the bare slabs gain in DFT. Band edges are those of the unstrained bulk crystals in HSE06, plus any spin–orbit shift from r²SCAN in VASP, lined up by the atoms' potentials in each slab's middle, and followed to the interface along any field there.", "check_against_measurements": {"summary": "The valence offsets were compared with published measurements on 103 pairs, whatever face was measured, and the conduction offsets on 40, many of them derived from measured gaps. They were 0.91 and 0.93 eV off (root mean square). Half of the valence offsets were within 0.38 eV, but 19 missed by over 1 eV, and the worst by 3.9 eV. Sorted afterwards, those with a face that is said to be made neutral by a partly filled plane, or with a warning of a field, did no better than predicting no change, and those with a gap of over 6 eV were about 1.2 eV off. The work and the dipole are unchecked. About a fifth of the library was added after this comparison: most of its magnets, ordered alloys and semimetals, every crystal of over 24 atoms, and those with Pr, Nd or a noble gas.", "properties": {"valence offset": {"bar": "missed, with a mean error in a change of 0.92 eV, against a bar of 0.35 and 1.76 for predicting no change", "least_change_taken_as_resolved": "0.95 eV"}, "conduction offset": {"bar": "missed, with a mean error in a change of 0.70 eV, against a bar of 0.35 and 1.42 for predicting no change", "least_change_taken_as_resolved": "0.95 eV"}}}, "warnings": ["Nothing tests how far the two crystals would react in time, or whether this interface could be grown. Other faces, endings or oxygen contents can give very different values."], "substrate": {"formula": "MgH2", "space_group": "P4_2/mnm", "lattice_lengths_A": [4.468, 4.468, 2.988], "face": "(110)", "cells_in_the_ending": 1, "outer_planes_before_relaxing": "H, Mg₂H₂ at 1.2 Å, H at 2.5 Å", "on_the_relaxed_bare_face": "each element's outermost atom lies at a depth of 0.0 Å for H and 1.1 Å for Mg", "hse06_gap_eV": 4.88, "r2scan_rvv10_gap_without_spin_orbit_coupling_eV": 4.37, "spin_orbit_coupling_included": false, "bare_ionisation_energy_eV": 7.17, "bare_electron_affinity_eV": 2.29}, "film": {"formula": "SrH2", "space_group": "Pnma", "lattice_lengths_A": [6.319, 3.831, 7.287], "face": "(001)", "cells_in_the_ending": 1, "outer_planes_before_relaxing": "H, Sr at 0.5 Å, H at 0.8 Å, H at 1.8 Å", "on_the_relaxed_bare_face": "each element's outermost atom lies at a depth of 0.0 Å for H and 0.5 Å for Sr", "note": "The lattice lengths are the unstrained crystal's, and the bare levels the strained film's.", "hse06_gap_eV": 4.21, "r2scan_rvv10_gap_without_spin_orbit_coupling_eV": 3.66, "spin_orbit_coupling_included": true, "bare_ionisation_energy_eV": 5.13, "bare_electron_affinity_eV": 0.92}, "fit": "3 cells of SrH₂(001) on 4 of MgH₂(110), with [100] along [1-10], in 75.5 Å² and 234 atoms; the film is strained by +4.0% and +0.0% in the plane and −1.0% along its normal", "values": {"valence_offset_eV": 0.93, "conduction_offset_eV": 0.26, "work_of_separation_J_per_m2": 0.84, "shortest_distance_across_A": 1.96, "interface_dipole_eV": -1.1, "alignment": "staggered (type II), with the lower conduction edge in MgH₂ and the higher valence edge in SrH₂"}, "standard_errors": {}, "definitions": {"valence_offset_eV": "The film's valence edge less the substrate's.", "conduction_offset_eV": "The film's conduction edge less the substrate's.", "work_of_separation_J_per_m2": "The energy to part the interface into two relaxed slabs, with the film still strained.", "shortest_distance_across_A": "The shortest distance between an atom of the substrate and one of the film.", "interface_dipole_eV": "How far joining raises the film's levels against the substrate's, from where a common vacuum level puts them."}, "search": ["the learned potential PET-MAD, with D3's dispersion, relaxed 32 placings, and has a work of separation of 0.89 J/m² for this one", "MgH₂ ends, before relaxing and in one cell of its face, in H, Mg₂H₂ at 1.2 Å, H at 2.5 Å", "SrH₂ ends, before relaxing and in one cell of its face, in H, Sr at 0.5 Å, H at 0.8 Å, H at 1.8 Å"], "other_endings": [], "bonding": "shortest distance across 1.96 Å (H–Mg, the film's atom first); contacts within 1.17 times their covalent radii and 0.7 Å of both atoms' shortest: H–Mg 4.0 per nm² at 1.96–2.00 Å, Sr–H 4.0 per nm² at 2.28–2.46 Å", "structure": {"cell_A": [[0.0, 6.318, 0.0], [-11.951, 0.0, 0.0], [0.0, 0.0, 50.4]], "symbols": "H Mg Mg H H H H Mg Mg H H H H Mg Mg H H H H Mg Mg H H H H Mg Mg H H H H Mg Mg H H H H Mg Mg H H H H Mg Mg H H H H Mg Mg H H H H Mg Mg H H H H Mg Mg H H H H Mg Mg H H H H Mg Mg H H H H Mg Mg H H H H Mg Mg H H H H Mg Mg H H H H Mg Mg H H H H Mg Mg H H H H Mg Mg H H H H Mg Mg H H H H Mg Mg H H H H Mg Mg H H H H Mg Mg H H H H Mg Mg H H H H Sr H H Sr H H Sr H H Sr H H Sr H H Sr H H Sr H H Sr H H Sr H H Sr H H Sr H H Sr H H Sr H H Sr H H Sr H H Sr H H Sr H H Sr H H Sr H H Sr H H Sr H H Sr H H Sr H H Sr H H Sr H H Sr H H Sr H H Sr H H Sr H H Sr H", "substrate_atoms": 144, "positions_from_the_learned_potential_A": [[-8.95, 6.31, 7.18], [-8.96, 3.15, 8.64], [-7.46, 6.31, 8.27], [-7.47, 1.96, 8.41], [-7.47, 4.33, 8.39], [-8.96, 6.31, 9.69], [-8.96, 3.16, 10.48], [-8.96, 6.31, 11.61], [-7.47, 3.15, 11.71], [-7.47, 5.07, 11.68], [-7.47, 1.24, 11.67], [-8.96, 3.16, 12.89], [-8.96, 0.0, 13.58], [-8.96, 3.16, 14.82], [-7.47, 0.0, 14.82], [-7.47, 1.93, 14.82], [-7.47, 4.39, 14.82], [-8.96, 0.0, 16.05], [-8.96, 3.16, 16.74], [-8.96, 0.0, 17.97], [-7.47, 3.16, 17.97], [-7.47, 5.08, 17.97], [-7.47, 1.23, 17.97], [-8.96, 3.16, 19.21], [-8.96, 0.0, 19.9], [-8.96, 3.16, 21.06], [-7.44, 6.32, 21.08], [-7.46, 1.92, 21.12], [-7.45, 4.39, 21.11], [-8.97, 6.29, 22.19], [-8.97, 3.19, 22.91], [-8.96, 6.16, 23.96], [-7.48, 3.09, 24.11], [-7.5, 5.01, 24.23], [-7.6, 1.15, 24.2], [-8.94, 3.1, 25.24], [-5.96, 6.31, 7.18], [-5.97, 3.15, 8.64], [-4.47, 6.31, 8.27], [-4.48, 1.96, 8.41], [-4.48, 4.33, 8.39], [-5.97, 6.31, 9.69], [-5.97, 3.16, 10.48], [-5.97, 6.31, 11.61], [-4.48, 3.15, 11.71], [-4.48, 5.07, 11.68], [-4.48, 1.24, 11.67], [-5.98, 3.16, 12.89], [-5.98, 0.0, 13.58], [-5.98, 3.16, 14.82], [-4.48, 0.0, 14.82], [-4.48, 1.93, 14.82], [-4.48, 4.39, 14.82], [-5.98, 0.0, 16.05], [-5.98, 3.16, 16.74], [-5.98, 0.0, 17.97], [-4.48, 3.16, 17.97], [-4.48, 5.08, 17.97], [-4.48, 1.23, 17.97], [-5.98, 3.16, 19.21], [-5.98, 0.0, 19.9], [-5.96, 3.16, 21.09], [-4.47, 0.0, 21.19], [-4.47, 1.92, 21.14], [-4.46, 4.41, 21.15], [-5.98, 0.0, 22.44], [-5.93, 3.15, 22.98], [-6.08, 6.26, 24.44], [-4.51, 3.21, 24.26], [-4.51, 5.1, 24.44], [-4.59, 1.24, 24.58], [-6.09, 3.06, 25.41], [-2.98, 6.31, 7.18], [-2.98, 3.15, 8.64], [-1.48, 6.31, 8.27], [-1.49, 1.96, 8.41], [-1.49, 4.33, 8.39], [-2.99, 6.31, 9.69], [-2.99, 3.16, 10.48], [-2.99, 6.31, 11.61], [-1.49, 3.15, 11.71], [-1.49, 5.07, 11.68], [-1.49, 1.24, 11.67], [-2.99, 3.16, 12.89], [-2.99, 0.0, 13.58], [-2.99, 3.16, 14.82], [-1.49, 0.0, 14.82], [-1.49, 1.93, 14.82], [-1.49, 4.39, 14.82], [-2.99, 0.0, 16.05], [-2.99, 3.16, 16.74], [-2.99, 0.0, 17.97], [-1.49, 3.16, 17.97], [-1.49, 5.08, 17.97], [-1.49, 1.23, 17.97], [-2.99, 3.16, 19.21], [-2.99, 0.0, 19.9], [-2.99, 3.16, 21.12], [-1.5, 0.01, 21.2], [-1.5, 1.92, 21.14], [-1.5, 4.4, 21.16], [-2.99, 0.05, 22.52], [-2.98, 3.14, 23.08], [-3.0, 0.03, 24.53], [-1.47, 3.23, 24.28], [-1.47, 5.12, 24.46], [-1.41, 1.25, 24.6], [-3.01, 3.02, 25.6], [-11.94, 6.31, 7.18], [-11.95, 3.15, 8.64], [-10.45, 6.31, 8.27], [-10.45, 1.96, 8.41], [-10.45, 4.33, 8.39], [-11.95, 6.31, 9.69], [-11.95, 3.16, 10.48], [-11.95, 6.31, 11.61], [-10.46, 3.15, 11.71], [-10.46, 5.07, 11.68], [-10.46, 1.24, 11.67], [0.0, 3.16, 12.89], [0.0, 0.0, 13.58], [0.0, 3.16, 14.82], [-10.46, 0.0, 14.82], [-10.46, 1.93, 14.82], [-10.46, 4.39, 14.82], [0.0, 0.0, 16.05], [0.0, 3.16, 16.74], [0.0, 0.0, 17.97], [-10.46, 3.16, 17.97], [-10.46, 5.08, 17.97], [-10.46, 1.23, 17.97], [0.0, 3.16, 19.21], [0.0, 0.0, 19.9], [-0.01, 3.16, 21.1], [-10.49, 6.32, 21.07], [-10.47, 1.92, 21.11], [-10.48, 4.4, 21.1], [-11.94, 0.03, 22.46], [-0.03, 3.14, 23.01], [-11.85, 6.3, 24.49], [-10.44, 3.12, 24.14], [-10.43, 5.03, 24.28], [-10.3, 1.17, 24.3], [-11.82, 3.04, 25.46], [-1.09, 6.23, 43.22], [-3.08, 4.91, 42.77], [-3.08, 2.49, 42.77], [-1.09, 4.17, 41.59], [-1.09, 1.76, 41.48], [-3.09, 0.02, 40.79], [-3.09, 3.2, 39.84], [-1.09, 4.95, 39.32], [-1.09, 1.09, 39.1], [-3.08, 5.54, 38.08], [-3.08, 1.66, 37.82], [-1.09, 3.46, 37.29], [-1.09, 0.3, 36.29], [-3.08, 4.82, 35.76], [-3.08, 2.38, 35.51], [-1.09, 4.24, 34.47], [-1.09, 1.8, 34.22], [-3.08, 6.32, 33.69], [-3.08, 3.16, 32.69], [-1.09, 4.96, 32.16], [-1.09, 1.08, 31.9], [-3.08, 5.53, 30.9], [-3.08, 1.66, 30.68], [-1.07, 3.41, 30.19], [-1.09, 0.34, 29.19], [-3.07, 4.87, 28.54], [-3.07, 2.41, 28.44], [-1.12, 4.21, 27.47], [-1.16, 1.85, 27.17], [-3.04, 0.23, 26.5], [-5.07, 6.23, 43.22], [-7.07, 4.91, 42.77], [-7.07, 2.49, 42.77], [-5.08, 4.17, 41.59], [-5.08, 1.76, 41.48], [-7.07, 0.02, 40.79], [-7.07, 3.2, 39.84], [-5.08, 4.95, 39.32], [-5.08, 1.09, 39.1], [-7.07, 5.54, 38.08], [-7.07, 1.66, 37.82], [-5.08, 3.46, 37.29], [-5.08, 0.3, 36.29], [-7.07, 4.82, 35.76], [-7.07, 2.38, 35.51], [-5.08, 4.24, 34.47], [-5.08, 1.8, 34.22], [-7.07, 6.32, 33.69], [-7.07, 3.16, 32.69], [-5.08, 4.96, 32.16], [-5.08, 1.08, 31.9], [-7.07, 5.53, 30.86], [-7.07, 1.67, 30.63], [-5.09, 3.4, 30.19], [-5.07, 0.33, 29.18], [-7.02, 4.86, 28.47], [-7.08, 2.38, 28.3], [-5.01, 4.19, 27.48], [-4.97, 1.84, 27.15], [-6.65, 0.15, 26.37], [-9.05, 6.23, 43.22], [-11.05, 4.91, 42.77], [-11.05, 2.49, 42.77], [-9.06, 4.17, 41.59], [-9.06, 1.76, 41.48], [-11.06, 0.02, 40.79], [-11.05, 3.2, 39.84], [-9.06, 4.95, 39.32], [-9.06, 1.09, 39.1], [-11.05, 5.54, 38.08], [-11.05, 1.66, 37.82], [-9.06, 3.46, 37.29], [-9.06, 0.3, 36.29], [-11.05, 4.82, 35.76], [-11.05, 2.38, 35.51], [-9.06, 4.24, 34.47], [-9.06, 1.8, 34.22], [-11.05, 6.32, 33.69], [-11.05, 3.16, 32.69], [-9.06, 4.96, 32.16], [-9.06, 1.08, 31.9], [-11.05, 5.54, 30.88], [-11.05, 1.67, 30.65], [-9.07, 3.39, 30.17], [-9.06, 0.33, 29.12], [-11.09, 4.86, 28.51], [-11.05, 2.39, 28.34], [-9.07, 4.27, 27.42], [-9.1, 1.84, 27.12], [-11.36, 0.21, 26.42]], "relaxed_positions_A": [[-8.95, 6.31, 7.18], [-8.96, 3.15, 8.64], [-7.46, 6.31, 8.27], [-7.47, 1.96, 8.41], [-7.47, 4.33, 8.39], [-8.96, 6.31, 9.69], [-8.96, 3.16, 10.48], [-8.96, 6.31, 11.61], [-7.47, 3.15, 11.71], [-7.47, 5.07, 11.68], [-7.47, 1.24, 11.67], [-8.96, 3.16, 12.89], [-8.96, 0.0, 13.58], [-8.96, 3.16, 14.82], [-7.47, 0.0, 14.82], [-7.47, 1.93, 14.82], [-7.47, 4.39, 14.82], [-8.96, 0.0, 16.05], [-8.96, 3.16, 16.74], [-8.96, 0.0, 17.97], [-7.47, 3.16, 17.97], [-7.47, 5.08, 17.97], [-7.47, 1.23, 17.97], [-8.96, 3.16, 19.21], [-8.96, 0.0, 19.9], [-8.96, 3.16, 21.08], [-7.44, 6.31, 21.1], [-7.46, 1.92, 21.11], [-7.46, 4.39, 21.1], [-8.97, 6.26, 22.21], [-8.97, 3.17, 22.94], [-8.96, 6.15, 24.0], [-7.48, 3.07, 24.17], [-7.51, 5.0, 24.25], [-7.6, 1.14, 24.2], [-8.95, 3.05, 25.28], [-5.96, 6.31, 7.18], [-5.97, 3.15, 8.64], [-4.47, 6.31, 8.27], [-4.48, 1.96, 8.41], [-4.48, 4.33, 8.39], [-5.97, 6.31, 9.69], [-5.97, 3.16, 10.48], [-5.97, 6.31, 11.61], [-4.48, 3.15, 11.71], [-4.48, 5.07, 11.68], [-4.48, 1.24, 11.67], [-5.98, 3.16, 12.89], [-5.98, 0.0, 13.58], [-5.98, 3.16, 14.82], [-4.48, 0.0, 14.82], [-4.48, 1.93, 14.82], [-4.48, 4.39, 14.82], [-5.98, 0.0, 16.05], [-5.98, 3.16, 16.74], [-5.98, 0.0, 17.97], [-4.48, 3.16, 17.97], [-4.48, 5.08, 17.97], [-4.48, 1.23, 17.97], [-5.98, 3.16, 19.21], [-5.98, 0.0, 19.9], [-5.97, 3.16, 21.11], [-4.47, 0.0, 21.22], [-4.47, 1.92, 21.13], [-4.47, 4.4, 21.15], [-5.99, -0.01, 22.46], [-5.94, 3.13, 23.0], [-6.09, 6.26, 24.52], [-4.5, 3.2, 24.3], [-4.51, 5.1, 24.44], [-4.59, 1.22, 24.61], [-6.07, 3.05, 25.44], [-2.98, 6.31, 7.18], [-2.98, 3.15, 8.64], [-1.48, 6.31, 8.27], [-1.49, 1.96, 8.41], [-1.49, 4.33, 8.39], [-2.99, 6.31, 9.69], [-2.99, 3.16, 10.48], [-2.99, 6.31, 11.61], [-1.49, 3.15, 11.71], [-1.49, 5.07, 11.68], [-1.49, 1.24, 11.67], [-2.99, 3.16, 12.89], [-2.99, 0.0, 13.58], [-2.99, 3.16, 14.82], [-1.49, 0.0, 14.82], [-1.49, 1.93, 14.82], [-1.49, 4.39, 14.82], [-2.99, 0.0, 16.05], [-2.99, 3.16, 16.74], [-2.99, 0.0, 17.97], [-1.49, 3.16, 17.97], [-1.49, 5.08, 17.97], [-1.49, 1.23, 17.97], [-2.99, 3.16, 19.21], [-2.99, 0.0, 19.9], [-2.99, 3.15, 21.14], [-1.5, 0.0, 21.22], [-1.5, 1.92, 21.13], [-1.5, 4.4, 21.16], [-2.99, 0.05, 22.54], [-2.98, 3.13, 23.09], [-3.0, 0.01, 24.61], [-1.48, 3.21, 24.32], [-1.47, 5.11, 24.45], [-1.41, 1.23, 24.64], [-3.0, 3.01, 25.62], [-11.94, 6.31, 7.18], [-11.95, 3.15, 8.64], [-10.45, 6.31, 8.27], [-10.45, 1.96, 8.41], [-10.45, 4.33, 8.39], [-11.95, 6.31, 9.69], [-11.95, 3.16, 10.48], [-11.95, 6.31, 11.61], [-10.46, 3.15, 11.71], [-10.46, 5.07, 11.68], [-10.46, 1.24, 11.67], [0.0, 3.16, 12.89], [0.0, 0.0, 13.58], [0.0, 3.16, 14.82], [-10.46, 0.0, 14.82], [-10.46, 1.93, 14.82], [-10.46, 4.39, 14.82], [0.0, 0.0, 16.05], [0.0, 3.16, 16.74], [0.0, 0.0, 17.97], [-10.46, 3.16, 17.97], [-10.46, 5.08, 17.97], [-10.46, 1.23, 17.97], [0.0, 3.16, 19.21], [0.0, 0.0, 19.9], [-0.01, 3.15, 21.12], [-10.49, 6.31, 21.09], [-10.47, 1.92, 21.11], [-10.47, 4.39, 21.1], [-11.94, 0.02, 22.47], [-0.03, 3.13, 23.02], [-11.86, 6.28, 24.55], [-10.45, 3.09, 24.19], [-10.42, 5.02, 24.29], [-10.31, 1.15, 24.3], [-11.84, 3.03, 25.49], [-1.08, 6.24, 43.3], [-3.07, 4.92, 42.85], [-3.08, 2.5, 42.85], [-1.08, 4.18, 41.68], [-1.08, 1.77, 41.56], [-3.08, 0.03, 40.87], [-3.08, 3.2, 39.92], [-1.08, 4.96, 39.4], [-1.08, 1.1, 39.18], [-3.08, 5.55, 38.16], [-3.08, 1.66, 37.9], [-1.08, 3.47, 37.37], [-1.08, 0.31, 36.37], [-3.08, 4.82, 35.84], [-3.08, 2.39, 35.59], [-1.08, 4.24, 34.55], [-1.08, 1.81, 34.3], [-3.08, 6.32, 33.77], [-3.08, 3.16, 32.77], [-1.08, 4.96, 32.24], [-1.08, 1.08, 31.98], [-3.07, 5.53, 30.96], [-3.08, 1.67, 30.76], [-1.06, 3.43, 30.21], [-1.07, 0.34, 29.24], [-3.06, 4.87, 28.62], [-3.06, 2.42, 28.51], [-1.12, 4.24, 27.47], [-1.15, 1.86, 27.25], [-3.04, 0.24, 26.56], [-5.06, 6.24, 43.3], [-7.06, 4.92, 42.85], [-7.06, 2.5, 42.85], [-5.07, 4.18, 41.68], [-5.07, 1.77, 41.56], [-7.06, 0.03, 40.87], [-7.06, 3.2, 39.92], [-5.07, 4.96, 39.4], [-5.07, 1.1, 39.18], [-7.06, 5.55, 38.16], [-7.06, 1.66, 37.9], [-5.07, 3.47, 37.37], [-5.07, 0.31, 36.37], [-7.06, 4.82, 35.84], [-7.06, 2.39, 35.59], [-5.07, 4.24, 34.55], [-5.07, 1.81, 34.3], [-7.06, 6.32, 33.77], [-7.06, 3.16, 32.77], [-5.07, 4.96, 32.24], [-5.07, 1.08, 31.98], [-7.06, 5.53, 30.92], [-7.05, 1.68, 30.71], [-5.09, 3.42, 30.2], [-5.06, 0.34, 29.23], [-7.0, 4.88, 28.56], [-7.05, 2.4, 28.36], [-4.99, 4.23, 27.48], [-4.96, 1.86, 27.24], [-6.64, 0.18, 26.42], [-9.05, 6.24, 43.3], [-11.04, 4.92, 42.85], [-11.04, 2.5, 42.85], [-9.05, 4.18, 41.68], [-9.05, 1.77, 41.56], [-11.05, 0.03, 40.87], [-11.04, 3.2, 39.92], [-9.05, 4.96, 39.4], [-9.05, 1.1, 39.18], [-11.04, 5.55, 38.16], [-11.04, 1.66, 37.9], [-9.05, 3.47, 37.37], [-9.05, 0.31, 36.37], [-11.04, 4.82, 35.84], [-11.04, 2.39, 35.59], [-9.05, 4.24, 34.55], [-9.05, 1.81, 34.3], [-11.04, 6.32, 33.77], [-11.04, 3.16, 32.77], [-9.05, 4.96, 32.24], [-9.05, 1.08, 31.98], [-11.04, 5.54, 30.93], [-11.05, 1.68, 30.73], [-9.05, 3.4, 30.15], [-9.05, 0.34, 29.18], [-11.09, 4.88, 28.58], [-11.06, 2.42, 28.4], [-9.06, 4.33, 27.42], [-9.08, 1.89, 27.25], [-11.37, 0.21, 26.47]], "largest_force_eV_per_A": 0.017}, "run_times": ["structure search with the learned potential PET-MAD and D3 (234 atoms): 454 s on 16 vCPUs (AMD EPYC).", "r²SCAN+rVV10 potentials and edges of a bulk crystal in our DFT code, 2 runs (6 to 12 atoms): 4 to 6 s each on 16 vCPUs (AMD EPYC, Intel Xeon).", "HSE06 band edges of a bulk crystal in our DFT code, 2 runs (6 to 12 atoms): 4 to 5 s each on 16 vCPUs (AMD EPYC).", "r²SCAN+rVV10 relaxation of a slab in our DFT code, 3 runs (90 to 234 atoms): 44 to 504 s each on 16 vCPUs (Intel Xeon).", "r²SCAN+rVV10 single point of a slab in our DFT code, 3 runs (90 to 234 atoms): 41 to 160 s each on 16 vCPUs (Intel Xeon)."]}